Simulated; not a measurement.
{"formula": "BaGeB2S6", "space_group": "P1", "property": "lattice thermal conductivity", "of": {"temperature_K": 600}, "method": {"name": "the phonons' Boltzmann equation with three-phonon, four-phonon and isotope scattering, and wave-like tunnelling between branches, on forces from r²SCAN", "program": "The DFT code, phono3py 4.13 and FourPhonon 1.3, with our own scripts for the force constants", "known_error": "In our test of r²SCAN near 300 K on 44 crystals that are bonded in three dimensions, it lay typically 13% above single crystals' measured values and 50% above polycrystals', and one in ten was off by a factor of 2."}, "notes": ["The crystal is taken as perfectly ordered, and any mixing of its elements on one kind of site, as in a solid solution, would usually lower the conductivity, and greatly if their masses differ widely.", "The conductivity is a mean over directions, for the perfect lattice as it is at 0 K, whether or not that survives to this temperature.", "The force constants were fitted to the forces in 296 randomly displaced supercells, with Born charges found by perturbation theory with r²SCAN.", "The strongest bonds set the cubic forces' share, which says little of a loosely held atom.", "The carriers' medians are weighted by the heat that each mode carries, and that of the free path needn't be the product of the other two. These medians follow whichever modes still carry the heat, so more scattering can raise them.", "Branches are counted from the lowest at each wavevector.", "The phonons' mesh has 891 wavevectors, and a listed mode's share of the heat is that of all its equivalent wavevectors together. The modes nearest Γ also stand for the longer waves that the mesh misses, so their shares, and those of the lowest frequencies, depend on the mesh.", "Tunnelling between branches is in the conductivity, and is left out of the shares of the heat and of the medians.", "Wavevectors q are in the reciprocal axes of the conventional cell.", "The remaining notes are on the crystal's structure and ground state.", "The gap in r²SCAN is typically 20 to 30% too narrow, by our tests."], "values": {"conductivity_W_per_m_K": 1.7, "conductivity_by_axis_W_per_m_K": {"a": 1.9, "b": 1.6, "c": 1.5}, "principal_conductivities_W_per_m_K": [1.5, 1.6, 1.9], "isotopically_pure_conductivity_W_per_m_K": 1.7, "conductivity_in_100_nm_grains_W_per_m_K": 1.3, "conductivity_by_axis_within_one_100_nm_grain_W_per_m_K": {"a": 1.4, "b": 1.2, "c": 1.1}, "frequency_below_which_heat_is_carried_in_100_nm_grains_cm-1": {"50%": 50, "90%": 232}, "percent_of_heat_by_the_lowest_three_branches_in_100_nm_grains": 67, "lattice_thermal_diffusivity_mm2_per_s": 0.86, "isochoric_heat_capacity_MJ_per_m3_K": 1.96, "heat_carriers": {"median_free_path_nm": 26, "median_speed_km_per_s": 2.6, "median_lifetime_ps": 8.8, "percent_of_heat_capacity_that_carries_half_the_heat": 0.43}, "frequency_below_which_heat_is_carried_cm-1": {"50%": 40, "90%": 170}, "percent_of_heat_by_frequency_cm-1": {"0 to 50": 62, "50 to 100": 19, "100 to 150": 7, "150 to 200": 3, "200 to 250": 2, "250 to 300": 3, "over 300": 3}, "percent_of_heat_by_branch": {"1": 29, "2": 22, "3": 25, "4": 4, "5": 4, "6": 3, "7 to 30": 13}, "modes_that_carry_the_most_heat": [{"branch": 3, "at": "q = (1/11, 0, 0)", "equivalent_wavevectors": 2, "frequency_cm-1": 30, "speed_km_per_s": 5.3, "lifetime_ps": 26, "percent_of_heat": 3.5}, {"branch": 3, "at": "q = (0, 0, 1/9)", "equivalent_wavevectors": 2, "frequency_cm-1": 32, "speed_km_per_s": 4.8, "lifetime_ps": 17, "percent_of_heat": 2.3}, {"branch": 3, "at": "q = (1/11, −1/9, 0)", "equivalent_wavevectors": 2, "frequency_cm-1": 35, "speed_km_per_s": 4.6, "lifetime_ps": 19, "percent_of_heat": 2.3}, {"branch": 3, "at": "q = (0, 1/9, 0)", "equivalent_wavevectors": 2, "frequency_cm-1": 35, "speed_km_per_s": 5.0, "lifetime_ps": 15, "percent_of_heat": 2.2}, {"branch": 1, "at": "q = (0, 0, 1/9)", "equivalent_wavevectors": 2, "frequency_cm-1": 15, "speed_km_per_s": 2.5, "lifetime_ps": 59, "percent_of_heat": 2.1}, {"branch": 3, "at": "q = (0, 1/9, −1/9)", "equivalent_wavevectors": 2, "frequency_cm-1": 34, "speed_km_per_s": 4.3, "lifetime_ps": 19, "percent_of_heat": 2.0}, {"branch": 1, "at": "q = (0, 1/9, −1/9)", "equivalent_wavevectors": 2, "frequency_cm-1": 20, "speed_km_per_s": 2.7, "lifetime_ps": 42, "percent_of_heat": 1.9}, {"branch": 1, "at": "q = (0, 1/9, 0)", "equivalent_wavevectors": 2, "frequency_cm-1": 13, "speed_km_per_s": 2.7, "lifetime_ps": 41, "percent_of_heat": 1.7}], "heat_capacity_weighted_anharmonic_linewidth_percent_of_frequency": 2.7, "cubic_forces_at_classical_thermal_displacements_percent_of_harmonic": 20, "four_phonon_percent_of_heat_carrying_phonons_scattering": 11, "tunnelling_percent_of_conductivity": 10}, "structure": {"cell": {"a": 5.808, "b": 5.972, "c": 6.098, "alpha": 103.01, "beta": 98.23, "gamma": 100.74}, "sites": [["Ba", "1a", 0, 0, 0], ["Ge", "1a", 0.5357, 0.7843, 0.3986], ["B", "1a", 0.3787, 0.5214, 0.799], ["B", "1a", 0.8047, 0.3826, 0.5618], ["S", "1a", 0.108, 0.2837, 0.5994], ["S", "1a", 0.2628, 0.562, 0.0903], ["S", "1a", 0.4233, 0.8278, 0.7372], ["S", "1a", 0.6011, 0.1292, 0.3068], ["S", "1a", 0.6758, 0.4229, 0.8352], ["S", "1a", 0.8702, 0.6635, 0.451]], "relaxed_in": "r²SCAN", "starting_structure": "a guess, made by putting other elements into another crystal's structure, and relaxing or resizing it with learned potentials"}, "ground_state": {"method": "r²SCAN", "program": "dft", "energy_above_hull_meV_per_atom": 0, "magnetic_order": "none"}, "notes_on_the_results": {"notes": ["The direction of the lowest principal value lies 36° from c.", "The conductivity would be 12% higher without four-phonon scattering, and unchanged in the relaxation-time approximation.", "Our own correction for the longest sound waves, which phono3py's mesh samples poorly, gives 15% of the conductivity.", "The grains' walls are taken to scatter every phonon. The conductivity in grains includes 0.17 W/(m K) of tunnelling, which was calculated again with the walls' scattering added to the modes' widths. The values by axis within one grain include tunnelling.", "Tunnelling isn't calculated again for the mean values without four-phonon scattering and with one isotope of each element, but is held at 0.17 W/(m K).", "By the fitted force constants, the lowest optical mode at Γ is 74 cm⁻¹, moving the atoms mostly along b, with 64% of its kinetic energy on Ba, 21% on S and 12% on Ge; and the lowest mode of the waves that double the cell, at q = (0, 1/2, 0), is 45 cm⁻¹, with 62% of its kinetic energy on Ba and 27% on S. A mode can be low because its atoms are heavy, so these shares needn't show which atom is held most loosely.", "A separate calculation of its harmonic spectrum, by frozen waves, found no imaginary mode at its own wavevectors."]}, "run_times": {"this_property": ["Drawing of randomly displaced supercells: 2 s on 4 vCPUs (Intel Xeon).", "r²SCAN single point, 212 runs: from 5 s (40 atoms, 12 k-points) to 13 s (50 atoms, 16 k-points) on 16 vCPUs (AMD EPYC), summing to 30 min.", "r²SCAN single point, 88 runs: from 9 s (30 atoms, 2×2×2 k-mesh) to 21 s (40 atoms, 2×2×2 k-mesh) on 4 vCPUs (AMD EPYC), summing to 21 min.", "r²SCAN DFPT permittivity and Born charges with their ground state (10 atoms, 48 k-points, further k-points of its own for the field's response): 21 s on 16 vCPUs (AMD EPYC).", "phono3py and FourPhonon, phonon Boltzmann transport with three-phonon scattering and randomly sampled four-phonon processes, after a fit of force constants to given forces (10 atoms, 891 three-phonon q-points): 15 min on 16 vCPUs (AMD EPYC).", "Together these used 14 vCPU-hours."]}}